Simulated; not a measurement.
{"material": "Pm-3m RuAl(111) on Cm ScAl₃N₄(010) [wurtzite (11-20)]", "family": "metals on semiconductors and insulators", "design": {"substrate": "ScAl3N4", "film": "RuAl", "fit": 1}, "method": "One abrupt interface between two stoichiometric slabs in vacuum, at 0 K, with the film strained to the substrate. Indices are on the axes of each space group's standard setting. Each crystal was relaxed beforehand in r²SCAN+rVV10 in VASP. The learned potential PET-MAD ranked its faces and endings, and with D3 chose the arrangement, and but for magnetic metals and some other magnets set the film's thinning and inner displacements and each slab's far face, which DFT holds as they are. r²SCAN+rVV10 in our DFT code (PAW, 480 eV, dipole correction) relaxed up to 6 Å on each side of the interface, and the same atoms of each slab alone, for up to three pairs of endings. The values are those of the pair with the highest work of separation less the cost of its two cuts, which is the potential's less what the bare slabs gain in DFT. Band edges are those of the unstrained bulk crystals in HSE06, plus any spin–orbit shift from r²SCAN in VASP, lined up by the atoms' potentials in each slab's middle, and followed to the interface along any field there.", "check_against_measurements": {"summary": "The barriers were compared with published measurements on 249 pairs, whatever face was measured and with a pair's two barriers related by its measured gap, and were 0.45 eV off for electrons and 0.53 for holes (root mean square), with the largest misses on wide gaps. Their differences between two substrates under one metal beat predicting none, though for electrons only narrowly without the gaps of over 5 eV, but those between two metals on one substrate didn't: they were 0.44 eV off against 0.38, though 70% of those measured at 0.2 eV or more had the right sign. The works were compared with those of 62 pairs, mostly from liquid drops on ceramics or glass and then raised by 28% (the median by which the solid metals' calculated surface energies exceed their liquids' measured surface tensions), and were 0.76 J/m² too high on average, most of all on nitrides, SiC and diamond, and their differences were worse than predicting none (1.04 against 0.54 J/m²). The dipole is unchecked. Where two metals' barriers were calculated to differ by 0.65 eV or more, the measured difference was typically a third of that, so a ranking of metals is the calculation's, and may not hold in real contacts. The 25 electron barriers that were calculated at 0.6 eV or less, with 1.5 eV or more for holes, were 0.5 eV too low on average. About a fifth of the library was added after this comparison: most of its magnets, ordered alloys and semimetals, every crystal of over 24 atoms, and those with Pr, Nd or a noble gas. Eleven electron barriers with those metals, seven of them Cr's, were then 0.77 eV off, or 0.43 without Cr on BN, which was 2.2 eV too low. Three more were stopped unfinished.", "properties": {"electron barrier": {"bar": "missed, with an error in a change of substrate of 0.63 eV, against a bar of 0.40 and 1.31 for predicting no change", "least_change_taken_as_resolved": "0.65 eV"}, "hole barrier": {"bar": "missed, with an error in a change of substrate of 0.80 eV, against a bar of 0.40 and 1.71 for predicting no change", "least_change_taken_as_resolved": "0.8 eV"}}, "failed": {"a barrier's change between two metals on one substrate": "an error of 0.44 eV, against a bar of 0.40 and 0.38 for predicting no change", "work of separation": "an error in a change of 1.04 J/m², against a bar of 0.45 and 0.54 for predicting no change"}}, "known_limit": "Against measurements of liquid metals on crystals with a gap, this method's works of separation did worse than predicting no change. They are those of ideal, clean faces, and can be many times the measured ones, above all on diamond, SiC and nitrides. Our DFT code often warns that a k-mesh, which is shifted off Γ, lacks the crystal's symmetry. For 107 bulk crystals with that warning, the HSE06 gaps were within 0.1 eV of VASP's. Its effect on the slabs is untested.", "warnings": ["ScAl₃N₄ is a small ordered cell, which stands for a crystal whose mixed atoms are usually disordered. Its gap and band edges may differ from a random one's by a few tenths of an eV.", "Nothing tests how far the two crystals would react in time, or whether this interface could be grown. Other faces, endings or oxygen contents can give very different values."], "substrate": {"formula": "ScAl3N4", "space_group": "Cm", "lattice_lengths_A": [11.554, 3.202, 5.592], "face": "(010)", "cells_in_the_ending": 1, "outer_planes_before_relaxing": "ScAl₃N₄, ScAl₃N₄ at 1.6 Å", "on_the_relaxed_bare_face": "each element's outermost atom lies at a depth of 0.0 Å for Sc, 0.1 Å for N and 0.4 Å for Al", "hse06_gap_eV": 5.04, "r2scan_rvv10_gap_without_spin_orbit_coupling_eV": 4.23, "spin_orbit_coupling_included": false, "bare_ionisation_energy_eV": 6.02, "bare_electron_affinity_eV": 0.98}, "film": {"formula": "RuAl", "space_group": "Pm-3m", "lattice_lengths_A": [2.979, 2.979, 2.979], "face": "(111)", "cells_in_the_ending": 1, "outer_planes_before_relaxing": "Ru, Al at 0.9 Å, Ru at 1.7 Å, Al at 2.6 Å", "on_the_relaxed_bare_face": "each element's outermost atom lies at a depth of 0.0 Å for Ru and 0.7 Å for Al", "note": "The lattice lengths are the unstrained crystal's, and the bare levels the strained film's.", "bare_work_function_eV": 4.72}, "fit": "7 cells of RuAl(111) on 2 of ScAl₃N₄(010), with [12-3] along [001], in 113.1 Å² and 290 atoms; the film is strained by +4.8% and +0.4% in the plane and −1.2% along its normal", "values": {"electron_barrier_eV": 2.49, "hole_barrier_eV": 2.55, "work_of_separation_J_per_m2": 2.68, "shortest_distance_across_A": 1.95, "interface_dipole_eV": 1.25}, "standard_errors": {"work_of_separation_J_per_m2": 0.03, "electron_barrier_eV": 0.11, "hole_barrier_eV": 0.11, "interface_dipole_eV": 0.07, "shortest_distance_across_A": 0.05}, "definitions": {"electron_barrier_eV": "The substrate's conduction edge less the Fermi level.", "hole_barrier_eV": "The Fermi level less the substrate's valence edge.", "work_of_separation_J_per_m2": "The energy to part the interface into two relaxed slabs, with the film still strained.", "shortest_distance_across_A": "The shortest distance between an atom of the substrate and one of the film.", "interface_dipole_eV": "How far joining raises the film's levels against the substrate's, from where a common vacuum level puts them.", "standard_errors": "Rough allowances for tied endings, a field in a slab, charge in r²SCAN's bands or a semimetal's gap on the k-mesh. They aren't statistical, and leave out the method's own error."}, "search": ["the learned potential PET-MAD, with D3's dispersion, relaxed 64 placings of 2 pairs of endings, and has a work of separation of 2.92 J/m² for this one", "ScAl₃N₄ ends, before relaxing and in one cell of its face, in ScAl₃N₄, ScAl₃N₄ at 1.6 Å", "RuAl ends, before relaxing and in one cell of its face, in Ru, Al at 0.9 Å, Ru at 1.7 Å, Al at 2.6 Å", "ScAl₃N₄'s indices are on its ordered cell's axes, and its (010) is the (11-20) face of its parent wurtzite"], "other_endings": ["in the same DFT with RuAl ending in Al, Ru at 0.9 Å, Al at 1.7 Å, Ru at 2.6 Å, which ranks 0.00 J/m² behind: electron barrier 2.27 eV, hole barrier 2.77 eV, dipole +1.39 eV and work of separation 2.75 J/m², with a bare work function of 4.64 eV for RuAl and Al–N nearest across (its joined cell's furthest atom, of Al, moved 0.59 Å)", "another pair of endings ties with the first, in this ranking or in the potential's alone, so its values could have come first"], "bonding": "shortest distance across 1.95 Å (Ru–N, the film's atom first); contacts within 1.17 times their covalent radii and 0.7 Å of both atoms' shortest: Ru–N 7.1 per nm² at 1.95–2.35 Å, Al–N 1.8 per nm² at 2.01–2.03 Å, Ru–Al 6.2 per nm² at 2.40–2.89 Å, Ru–Sc 2.7 per nm² at 2.61–3.03 Å, Al–Al 1.8 per nm² at 2.66–2.69 Å, Al–Sc 1.8 per nm² at 2.81–3.18 Å", "structure": {"cell_A": [[-11.184, 0.0, 0.0], [-5.592, -10.111, 0.0], [0.0, 0.0, 43.2]], "symbols": "Sc Al Al Al N N N N Sc Al Al Al N N N N Sc Al Al Al N N N N Sc Al Al Al N N N N Sc Al Al Al N N N N Sc Al Al Al N N N N Sc Al Al Al N N N N Sc Al Al Al N N N N Sc Al Al Al N N N N Sc Al Al Al N N N N Sc Al Al Al N N N N Sc Al Al Al N N N N Sc Al Al Al N N N N Sc Al Al Al N N N N Sc Al Al Al N N N N Sc Al Al Al N N N N Sc Al Al Al N N N N Sc Al Al Al N N N N Sc Al Al Al N N N N Sc Al Al Al N N N N Sc Al Al Al N N N N Sc Al Al Al N N N N Sc Al Al Al N N N N Sc Al Al Al N N N N Al Ru Al Ru Al Ru Al Ru Al Ru Al Ru Al Ru Al Ru Al Ru Al Ru Al Ru Al Ru Al Ru Al Ru Al Ru Al Ru Al Ru Al Ru Al Ru Al Ru Al Ru Al Ru Al Ru Al Ru Al Ru Al Ru Al Ru Al Ru Al Ru Al Ru Al Ru Al Ru Al Ru Al Ru Al Ru Al Ru Al Ru Al Ru Al Ru Al Ru Al Ru Al Ru Al Ru Al Ru Al Ru Al Ru Al Ru Al Ru Al Ru", "substrate_atoms": 192, "positions_from_the_learned_potential_A": [[-8.47, -5.12, 6.57], [-6.7, -7.4, 7.14], [-8.17, -9.98, 7.02], [-6.78, -2.45, 7.05], [-6.54, -5.64, 6.85], [-8.33, -8.18, 6.93], [-6.63, -0.71, 6.65], [-8.41, -3.18, 6.93], [-11.16, -0.05, 8.24], [-9.32, -2.51, 8.38], [-11.2, -5.01, 8.34], [-9.35, -7.56, 8.39], [-9.18, -0.6, 8.38], [-11.18, -3.05, 8.4], [-9.46, -5.7, 8.26], [-11.18, -8.08, 8.44], [-8.41, -5.07, 9.92], [-6.5, -7.5, 10.03], [-8.34, -10.08, 9.99], [-6.55, -2.51, 10.01], [-6.41, -5.59, 9.98], [-8.36, -8.1, 9.99], [-6.6, -0.63, 9.92], [-8.4, -2.99, 10.01], [-11.18, -0.0, 11.57], [-9.28, -2.43, 11.57], [-11.15, -5.0, 11.57], [-9.32, -7.57, 11.57], [-9.19, -0.53, 11.57], [-11.14, -3.04, 11.57], [-9.43, -5.7, 11.57], [-11.18, -8.03, 11.57], [-8.39, -5.06, 13.17], [-6.48, -7.49, 13.17], [-8.35, -10.06, 13.17], [-6.53, -2.51, 13.17], [-6.39, -5.58, 13.17], [-8.35, -8.1, 13.17], [-6.63, -0.64, 13.17], [-8.39, -2.98, 13.17], [-11.18, -0.0, 14.77], [-9.28, -2.43, 14.77], [-11.15, -5.0, 14.77], [-9.32, -7.57, 14.77], [-9.19, -0.53, 14.77], [-11.14, -3.04, 14.77], [-9.43, -5.7, 14.77], [-11.18, -8.03, 14.77], [-8.39, -5.06, 16.38], [-6.48, -7.49, 16.38], [-8.35, -10.06, 16.38], [-6.53, -2.51, 16.38], [-6.39, -5.58, 16.38], [-8.35, -8.1, 16.38], [-6.63, -0.64, 16.38], [-8.39, -2.98, 16.38], [-11.18, -0.0, 17.98], [-9.28, -2.43, 17.98], [-11.15, -5.0, 17.98], [-9.32, -7.57, 17.98], [-9.19, -0.53, 17.98], [-11.14, -3.04, 17.98], [-9.43, -5.7, 17.98], [-11.18, -8.03, 17.98], [-8.38, -5.06, 19.58], [-6.48, -7.5, 19.59], [-8.35, -10.06, 19.56], [-6.54, -2.5, 19.55], [-6.39, -5.6, 19.58], [-8.35, -8.1, 19.56], [-6.62, -0.63, 19.6], [-8.38, -2.99, 19.55], [-11.16, -0.02, 21.23], [-9.27, -2.45, 21.12], [-11.15, -5.03, 21.15], [-9.34, -7.55, 21.11], [-9.17, -0.55, 21.16], [-11.12, -3.08, 21.11], [-9.41, -5.69, 21.22], [-11.2, -8.02, 21.15], [-8.37, -5.08, 22.84], [-6.47, -7.53, 22.86], [-8.34, -10.03, 22.68], [-6.53, -2.44, 22.71], [-6.37, -5.61, 22.78], [-8.35, -8.09, 22.69], [-6.63, -0.58, 22.93], [-8.36, -3.01, 22.73], [-0.57, -0.79, 24.63], [-9.33, -2.56, 24.26], [-11.27, -4.99, 24.4], [-9.42, -7.58, 24.16], [-9.56, -0.67, 24.12], [-11.25, -3.03, 24.27], [-9.53, -5.74, 24.42], [-11.25, -8.05, 24.21], [-2.88, -5.12, 6.57], [-12.29, -7.4, 7.14], [-13.76, -9.98, 7.02], [-12.37, -2.45, 7.05], [-12.13, -5.64, 6.85], [-13.92, -8.18, 6.93], [-1.04, -0.71, 6.65], [-2.81, -3.18, 6.93], [-5.57, -0.05, 8.24], [-3.72, -2.51, 8.38], [-5.61, -5.01, 8.34], [-14.95, -7.56, 8.39], [-3.59, -0.6, 8.38], [-5.59, -3.05, 8.4], [-3.86, -5.7, 8.26], [-5.59, -8.08, 8.44], [-2.82, -5.07, 9.92], [-12.09, -7.5, 10.03], [-13.94, -10.08, 9.99], [-12.14, -2.51, 10.01], [-12.0, -5.59, 9.98], [-13.96, -8.1, 9.99], [-1.01, -0.63, 9.92], [-2.81, -2.99, 10.01], [-5.59, -0.0, 11.57], [-3.69, -2.43, 11.57], [-5.56, -5.0, 11.57], [-14.91, -7.57, 11.57], [-3.59, -0.53, 11.57], [-5.55, -3.04, 11.57], [-3.83, -5.7, 11.57], [-5.59, -8.03, 11.57], [-13.98, -5.06, 13.17], [-12.07, -7.49, 13.17], [-13.94, -10.06, 13.17], [-12.12, -2.51, 13.17], [-11.98, -5.58, 13.17], [-13.94, -8.1, 13.17], [-1.04, -0.64, 13.17], [-2.79, -2.98, 13.17], [-5.59, -0.0, 14.77], [-3.69, -2.43, 14.77], [-5.56, -5.0, 14.77], [-14.91, -7.57, 14.77], [-3.59, -0.53, 14.77], [-5.55, -3.04, 14.77], [-3.83, -5.7, 14.77], [-5.59, -8.03, 14.77], [-13.98, -5.06, 16.38], [-12.07, -7.49, 16.38], [-13.94, -10.06, 16.38], [-12.12, -2.51, 16.38], [-11.98, -5.58, 16.38], [-13.94, -8.1, 16.38], [-1.04, -0.64, 16.38], [-2.79, -2.98, 16.38], [-5.59, -0.0, 17.98], [-3.69, -2.43, 17.98], [-5.56, -5.0, 17.98], [-14.91, -7.57, 17.98], [-3.59, -0.53, 17.98], [-5.55, -3.04, 17.98], [-3.83, -5.7, 17.98], [-5.59, -8.03, 17.98], [-13.98, -5.07, 19.6], [-12.09, -7.49, 19.55], [-13.94, -10.06, 19.57], [-12.12, -2.5, 19.54], [-12.0, -5.59, 19.56], [-13.96, -8.1, 19.59], [-1.02, -0.63, 19.6], [-2.79, -2.98, 19.54], [-11.22, -10.1, 21.22], [-3.73, -2.44, 21.09], [-5.55, -5.01, 21.16], [-14.95, -7.57, 21.18], [-3.64, -0.53, 21.15], [-5.58, -3.04, 21.14], [-3.82, -5.7, 21.24], [-5.61, -8.05, 21.22], [-14.02, -5.14, 22.91], [-12.16, -7.5, 22.7], [-13.98, -10.09, 22.77], [-12.18, -2.61, 22.59], [-12.03, -5.59, 22.76], [-14.01, -8.14, 22.8], [-1.1, -0.74, 22.72], [-2.81, -3.07, 22.61], [-11.04, -10.09, 24.57], [-3.59, -2.41, 24.17], [-5.49, -4.83, 24.21], [-14.95, -7.76, 24.44], [-3.44, -0.51, 24.35], [-5.39, -2.99, 24.13], [-3.85, -5.81, 24.6], [-5.67, -8.14, 24.53], [-5.79, -8.64, 36.63], [-13.0, -3.36, 35.95], [-1.02, -0.96, 35.07], [-5.82, -8.66, 34.2], [-13.01, -3.37, 33.39], [-1.03, -0.96, 32.53], [-5.83, -8.67, 31.69], [-13.01, -3.38, 30.82], [-1.03, -0.96, 29.98], [-5.8, -8.63, 29.1], [-13.05, -3.39, 28.26], [-0.92, -0.95, 27.37], [-5.91, -8.72, 26.47], [-8.33, -9.15, 25.81], [-10.58, -2.86, 36.63], [-12.2, -7.7, 35.95], [-11.4, -5.29, 35.07], [-10.61, -2.88, 34.2], [-12.21, -7.7, 33.39], [-11.41, -5.29, 32.53], [-10.62, -2.89, 31.69], [-12.23, -7.7, 30.86], [-11.44, -5.31, 29.94], [-10.64, -2.92, 29.13], [-12.21, -7.78, 28.4], [-11.49, -5.46, 27.17], [-10.71, -2.97, 26.63], [-13.0, -3.34, 25.75], [-12.98, -10.09, 36.63], [-9.0, -4.81, 35.95], [-8.21, -2.4, 35.07], [-13.01, -10.1, 34.2], [-9.02, -4.81, 33.39], [-8.22, -2.4, 32.53], [-13.02, -10.11, 31.69], [-9.04, -4.81, 30.86], [-8.25, -2.4, 29.97], [-7.45, -0.01, 29.19], [-9.09, -4.87, 28.38], [-8.3, -2.25, 27.21], [-12.81, -9.99, 26.78], [-9.44, -0.33, 26.0], [-6.59, -4.31, 36.63], [-8.21, -9.14, 35.95], [-7.41, -6.73, 35.07], [-6.62, -4.33, 34.2], [-8.22, -9.14, 33.39], [-7.42, -6.74, 32.53], [-6.63, -4.33, 31.69], [-8.21, -9.15, 30.85], [-7.42, -6.75, 30.01], [-6.66, -4.32, 29.22], [-8.18, -9.19, 28.32], [-7.44, -6.8, 27.47], [-6.67, -4.4, 26.81], [-8.94, -4.63, 25.95], [-3.39, -1.42, 36.63], [-5.01, -6.25, 35.95], [-4.21, -3.84, 35.07], [-3.42, -1.44, 34.2], [-5.02, -6.26, 33.39], [-4.22, -3.85, 32.53], [-3.43, -1.44, 31.69], [-5.01, -6.25, 30.86], [-4.21, -3.85, 29.96], [-3.39, -1.44, 29.13], [-4.99, -6.2, 28.42], [-4.29, -3.79, 27.4], [-3.38, -1.42, 26.6], [-6.09, -2.13, 25.91], [-13.78, -5.75, 36.63], [-9.8, -0.47, 35.95], [-14.6, -8.18, 35.07], [-13.81, -5.77, 34.2], [-9.82, -0.48, 33.39], [-14.61, -8.18, 32.53], [-13.82, -5.78, 31.69], [-9.83, -0.48, 30.9], [-14.62, -8.16, 29.96], [-13.78, -5.79, 29.04], [-9.87, -0.47, 28.49], [-14.57, -8.2, 27.21], [-14.07, -5.61, 26.34], [-5.37, -6.37, 26.02], [-9.78, -7.2, 36.63], [-5.81, -1.92, 35.95], [-10.6, -9.62, 35.07], [-9.81, -7.22, 34.2], [-5.82, -1.92, 33.39], [-10.62, -9.63, 32.53], [-9.82, -7.22, 31.69], [-5.83, -1.93, 30.86], [-10.62, -9.66, 30.01], [-9.84, -7.25, 29.2], [-5.82, -1.92, 28.4], [-10.57, -9.68, 27.47], [-9.77, -7.3, 26.76], [-12.26, -7.54, 25.88]], "relaxed_positions_A": [[-8.47, -5.12, 6.57], [-6.7, -7.4, 7.14], [-8.17, -9.98, 7.02], [-6.78, -2.45, 7.05], [-6.54, -5.64, 6.85], [-8.33, -8.18, 6.93], [-6.63, -0.71, 6.65], [-8.41, -3.18, 6.93], [-11.16, -0.05, 8.24], [-9.32, -2.51, 8.38], [-11.2, -5.01, 8.34], [-9.35, -7.56, 8.39], [-9.18, -0.6, 8.38], [-11.18, -3.05, 8.4], [-9.46, -5.7, 8.26], [-11.18, -8.08, 8.44], [-8.41, -5.07, 9.92], [-6.5, -7.5, 10.03], [-8.34, -10.08, 9.99], [-6.55, -2.51, 10.01], [-6.41, -5.59, 9.98], [-8.36, -8.1, 9.99], [-6.6, -0.63, 9.92], [-8.4, -2.99, 10.01], [-11.18, -0.0, 11.57], [-9.28, -2.43, 11.57], [-11.15, -5.0, 11.57], [-9.32, -7.57, 11.57], [-9.19, -0.53, 11.57], [-11.14, -3.04, 11.57], [-9.43, -5.7, 11.57], [-11.18, -8.03, 11.57], [-8.39, -5.06, 13.17], [-6.48, -7.49, 13.17], [-8.35, -10.06, 13.17], [-6.53, -2.51, 13.17], [-6.39, -5.58, 13.17], [-8.35, -8.1, 13.17], [-6.63, -0.64, 13.17], [-8.39, -2.98, 13.17], [-11.18, -0.0, 14.77], [-9.28, -2.43, 14.77], [-11.15, -5.0, 14.77], [-9.32, -7.57, 14.77], [-9.19, -0.53, 14.77], [-11.14, -3.04, 14.77], [-9.43, -5.7, 14.77], [-11.18, -8.03, 14.77], [-8.39, -5.06, 16.38], [-6.48, -7.49, 16.38], [-8.35, -10.06, 16.38], [-6.53, -2.51, 16.38], [-6.39, -5.58, 16.38], [-8.35, -8.1, 16.38], [-6.63, -0.64, 16.38], [-8.39, -2.98, 16.38], [-11.18, -0.0, 17.98], [-9.28, -2.43, 17.98], [-11.15, -5.0, 17.98], [-9.32, -7.57, 17.98], [-9.19, -0.53, 17.98], [-11.14, -3.04, 17.98], [-9.43, -5.7, 17.98], [-11.18, -8.03, 17.98], [-8.38, -5.08, 19.59], [-6.48, -7.51, 19.6], [-8.35, -10.06, 19.57], [-6.54, -2.5, 19.56], [-6.39, -5.6, 19.58], [-8.36, -8.09, 19.57], [-6.62, -0.63, 19.59], [-8.38, -3.0, 19.55], [-11.16, -0.03, 21.26], [-9.28, -2.47, 21.13], [-11.16, -5.03, 21.16], [-9.35, -7.55, 21.13], [-9.17, -0.57, 21.15], [-11.13, -3.08, 21.11], [-9.42, -5.68, 21.23], [-11.21, -8.03, 21.14], [-8.37, -5.11, 22.88], [-6.47, -7.53, 22.9], [-8.36, -10.02, 22.69], [-6.54, -2.46, 22.73], [-6.37, -5.61, 22.79], [-8.35, -8.07, 22.71], [-6.66, -0.61, 22.91], [-8.37, -3.04, 22.73], [-0.49, -0.84, 24.64], [-9.36, -2.58, 24.27], [-11.32, -5.04, 24.41], [-9.45, -7.64, 24.2], [-9.58, -0.7, 24.11], [-11.26, -3.07, 24.24], [-9.56, -5.79, 24.42], [-11.27, -8.09, 24.19], [-2.88, -5.12, 6.57], [-12.29, -7.4, 7.14], [-13.76, -9.98, 7.02], [-12.37, -2.45, 7.05], [-12.13, -5.64, 6.85], [-13.92, -8.18, 6.93], [-1.04, -0.71, 6.65], [-2.81, -3.18, 6.93], [-5.57, -0.05, 8.24], [-3.72, -2.51, 8.38], [-5.61, -5.01, 8.34], [-14.95, -7.56, 8.39], [-3.59, -0.6, 8.38], [-5.59, -3.05, 8.4], [-3.86, -5.7, 8.26], [-5.59, -8.08, 8.44], [-2.82, -5.07, 9.92], [-12.09, -7.5, 10.03], [-13.94, -10.08, 9.99], [-12.14, -2.51, 10.01], [-12.0, -5.59, 9.98], [-13.96, -8.1, 9.99], [-1.01, -0.63, 9.92], [-2.81, -2.99, 10.01], [-5.59, -0.0, 11.57], [-3.69, -2.43, 11.57], [-5.56, -5.0, 11.57], [-14.91, -7.57, 11.57], [-3.59, -0.53, 11.57], [-5.55, -3.04, 11.57], [-3.83, -5.7, 11.57], [-5.59, -8.03, 11.57], [-13.98, -5.06, 13.17], [-12.07, -7.49, 13.17], [-13.94, -10.06, 13.17], [-12.12, -2.51, 13.17], [-11.98, -5.58, 13.17], [-13.94, -8.1, 13.17], [-1.04, -0.64, 13.17], [-2.79, -2.98, 13.17], [-5.59, -0.0, 14.77], [-3.69, -2.43, 14.77], [-5.56, -5.0, 14.77], [-14.91, -7.57, 14.77], [-3.59, -0.53, 14.77], [-5.55, -3.04, 14.77], [-3.83, -5.7, 14.77], [-5.59, -8.03, 14.77], [-13.98, -5.06, 16.38], [-12.07, -7.49, 16.38], [-13.94, -10.06, 16.38], [-12.12, -2.51, 16.38], [-11.98, -5.58, 16.38], [-13.94, -8.1, 16.38], [-1.04, -0.64, 16.38], [-2.79, -2.98, 16.38], [-5.59, -0.0, 17.98], [-3.69, -2.43, 17.98], [-5.56, -5.0, 17.98], [-14.91, -7.57, 17.98], [-3.59, -0.53, 17.98], [-5.55, -3.04, 17.98], [-3.83, -5.7, 17.98], [-5.59, -8.03, 17.98], [-13.99, -5.08, 19.62], [-12.09, -7.49, 19.55], [-13.95, -10.06, 19.57], [-12.12, -2.5, 19.55], [-12.0, -5.6, 19.56], [-13.97, -8.09, 19.6], [-1.02, -0.62, 19.61], [-2.79, -2.99, 19.55], [-11.23, -10.11, 21.24], [-3.73, -2.44, 21.1], [-5.56, -5.01, 21.18], [-14.96, -7.57, 21.21], [-3.64, -0.53, 21.14], [-5.59, -3.04, 21.14], [-3.83, -5.7, 21.26], [-5.62, -8.06, 21.23], [-14.03, -5.12, 22.95], [-12.18, -7.51, 22.7], [-14.0, -10.11, 22.78], [-12.19, -2.61, 22.6], [-12.05, -5.61, 22.74], [-14.02, -8.16, 22.8], [-1.13, -0.74, 22.74], [-2.82, -3.07, 22.62], [-11.13, -10.11, 24.56], [-3.57, -2.39, 24.21], [-5.51, -4.85, 24.27], [-14.96, -7.78, 24.46], [-3.51, -0.46, 24.31], [-5.39, -2.99, 24.14], [-3.87, -5.83, 24.6], [-5.67, -8.14, 24.56], [-5.73, -8.69, 36.72], [-12.94, -3.41, 36.04], [-0.96, -1.0, 35.16], [-5.76, -8.71, 34.28], [-12.96, -3.42, 33.48], [-0.97, -1.01, 32.62], [-5.77, -8.71, 31.77], [-12.96, -3.42, 30.89], [-0.97, -0.97, 30.06], [-5.75, -8.69, 29.15], [-13.0, -3.44, 28.33], [-0.91, -0.96, 27.45], [-5.95, -8.75, 26.48], [-8.46, -9.28, 25.89], [-10.52, -2.91, 36.72], [-12.14, -7.74, 36.04], [-11.35, -5.34, 35.16], [-10.56, -2.93, 34.28], [-12.16, -7.75, 33.48], [-11.36, -5.34, 32.62], [-10.56, -2.94, 31.77], [-12.18, -7.76, 30.93], [-11.38, -5.35, 30.02], [-10.6, -2.94, 29.23], [-12.16, -7.84, 28.45], [-11.44, -5.47, 27.27], [-10.64, -2.96, 26.78], [-12.92, -3.37, 25.8], [-12.92, -10.14, 36.72], [-8.95, -4.86, 36.04], [-8.15, -2.45, 35.16], [-12.95, -10.15, 34.28], [-8.96, -4.86, 33.48], [-8.16, -2.45, 32.62], [-12.96, -10.16, 31.77], [-8.99, -4.87, 30.93], [-8.19, -2.46, 30.04], [-7.38, -0.06, 29.26], [-9.05, -4.87, 28.47], [-8.21, -2.33, 27.34], [-12.77, -10.04, 26.85], [-9.38, -0.37, 26.02], [-6.53, -4.36, 36.72], [-8.15, -9.19, 36.04], [-7.35, -6.78, 35.16], [-6.56, -4.38, 34.28], [-8.16, -9.19, 33.48], [-7.36, -6.79, 32.62], [-6.57, -4.38, 31.77], [-8.17, -9.18, 30.92], [-7.36, -6.81, 30.07], [-6.61, -4.4, 29.27], [-8.12, -9.21, 28.43], [-7.43, -6.82, 27.48], [-6.68, -4.42, 26.84], [-9.0, -4.78, 26.0], [-3.33, -1.47, 36.72], [-4.95, -6.3, 36.04], [-4.16, -3.89, 35.16], [-3.37, -1.49, 34.28], [-4.97, -6.31, 33.48], [-4.17, -3.9, 32.62], [-3.37, -1.49, 31.77], [-4.96, -6.31, 30.94], [-4.16, -3.93, 30.04], [-3.35, -1.51, 29.24], [-4.93, -6.28, 28.49], [-4.25, -3.89, 27.49], [-3.33, -1.62, 26.75], [-5.97, -2.17, 25.96], [-13.72, -5.8, 36.72], [-9.75, -0.52, 36.04], [-14.54, -8.23, 35.16], [-13.75, -5.82, 34.28], [-9.76, -0.53, 33.48], [-14.55, -8.23, 32.62], [-13.76, -5.83, 31.77], [-9.77, -0.51, 30.95], [-14.56, -8.2, 30.02], [-13.72, -5.84, 29.12], [-9.81, -0.54, 28.52], [-14.56, -8.21, 27.23], [-14.03, -5.64, 26.33], [-5.32, -6.4, 26.1], [-9.72, -7.25, 36.72], [-5.75, -1.97, 36.04], [-10.55, -9.67, 35.16], [-9.76, -7.26, 34.28], [-5.77, -1.97, 33.48], [-10.56, -9.67, 32.62], [-9.76, -7.27, 31.77], [-5.77, -1.98, 30.94], [-10.57, -9.71, 30.08], [-9.78, -7.31, 29.28], [-5.78, -2.0, 28.49], [-10.48, -9.78, 27.51], [-9.77, -7.35, 26.85], [-12.2, -7.56, 25.94]], "largest_force_eV_per_A": 0.078}, "run_times": ["structure search with the learned potential PET-MAD and D3 (290 atoms): 820 s on 16 vCPUs (AMD EPYC).", "r²SCAN+rVV10 potentials and edges of a bulk crystal in our DFT code (8 atoms): 4 s on 16 vCPUs (AMD EPYC).", "HSE06 band edges of a bulk crystal in our DFT code (8 atoms): 8 s on 16 vCPUs (AMD EPYC).", "r²SCAN+rVV10 relaxation of a slab in our DFT code, 5 runs (98 to 290 atoms): 91 to 1,464 s each on 16 vCPUs (AMD EPYC, Intel Xeon).", "r²SCAN+rVV10 single point of a slab in our DFT code, 2 runs (290 atoms): 448 to 451 s each on 60 vCPUs (AMD EPYC, Intel Xeon).", "r²SCAN+rVV10 single point of a slab in our DFT code, 3 runs (98 to 192 atoms): 141 to 262 s each on 16 vCPUs (AMD EPYC, Intel Xeon)."]}